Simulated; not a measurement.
{"formula": "YSb3O9", "space_group": "Cmcm", "property": "elastic stiffness", "method": {"name": "r²SCAN, from the stresses under strains of about 1% with the atoms relaxed, at 0 K", "program": "dft", "known_error": "In our tests of r²SCAN on semiconductors and insulators without moments, the bulk modulus was typically 6% from the measured one (167 crystals), and the shear modulus 4%, mostly too high (57)."}, "notes": ["The constants are the independent ones, in Voigt's notation, with x along a and y in the plane of a and b.", "The first three moduli are a polycrystal's, as Hill's means of Reuss's and Voigt's bounds, and they give the sound speeds and the Debye temperature. The hydrostatic bulk modulus is a single crystal's, in the limit of zero pressure. The minimum conductivity is Cahill's estimate of what vibrations alone would carry in the same solid fully disordered, at high temperature, and isn't the crystal's.", "An elastically stable crystal can still have unstable vibrations.", "The values leave out spin–orbit coupling.", "The remaining notes are on the crystal's structure and ground state.", "The gap in r²SCAN is typically 20 to 30% too narrow, by our tests."], "caution": "Some of these results are doubtful; see the notes after them.", "values": {"bulk_modulus_GPa": 152, "shear_modulus_GPa": 55.4, "young_modulus_GPa": 148, "poisson_ratio": 0.34, "elastically_stable": true, "elastic_constants_GPa": {"C11": 329, "C12": 58.3, "C13": 50.5, "C22": 283, "C23": 108, "C33": 325, "C44": 70.7, "C55": 10.5, "C66": 58.3}, "density_g_per_cm3": 6.03, "hydrostatic_bulk_modulus_GPa": 152, "bulk_modulus_bounds_GPa": [152, 152], "shear_modulus_bounds_GPa": [34.8, 76.0], "universal_anisotropy_index": 5.9, "bulk_over_shear_modulus": 2.75, "young_moduli_along_x_y_z_GPa": [315, 242, 282], "linear_compressibilities_along_x_y_z_per_TPa": [2.33, 2.31, 1.95], "longitudinal_sound_speed_km_per_s": 6.12, "transverse_sound_speed_km_per_s": 3.03, "mean_sound_speed_km_per_s": 3.4, "debye_temperature_K": 434, "minimum_lattice_thermal_conductivity_W_per_m_K": 1.2}, "structure": {"cell": {"a": 6.545, "b": 8.787, "c": 11.465}, "sites": [["Y", "4c", 0, 0.253, 0.25], ["Sb", "4a", 0, 0, 0], ["Sb", "8f", 0, 0.3769, 0.593], ["O", "4c", 0, 0.5472, 0.25], ["O", "8f", 0, 0.1613, 0.6201], ["O", "8f", 0, 0.3932, 0.076], ["O", "16h", 0.194, 0.1161, 0.1031]], "relaxed_in": "r²SCAN", "starting_structure": "a guess, made by putting other elements into another crystal's structure, and relaxing or resizing it with learned potentials"}, "ground_state": {"method": "r²SCAN", "program": "dft", "energy_above_hull_meV_per_atom": 26, "magnetic_order": "none"}, "notes_on_the_results": {"notes": ["The crystal is so anisotropic that its polycrystal's shear modulus, and what follows from that, is only a rough guide.", "The remaining notes are on the crystal's structure and ground state.", "The crystal lies 26 meV per atom above another structure of this formula, one built by analogy with a form of YTa₃O₉, in space group P2_1/m."]}, "run_times": {"this_property": ["r²SCAN relaxation in a fixed cell for the elastic constants, 7 runs (26 atoms, 64 k-points): from 10 s (1 step) to 39 s (6 steps) on 16 vCPUs, summing to 3.0 min."]}}